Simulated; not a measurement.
{"material": "amorphous Ge₂₇Si₈Se₄₇.₅Te₁₇.₆", "family": "chalcogenide glasses", "design": {"Ge": 27, "As": 0, "Sb": 0, "Si": 8, "Ga": 0, "chalcogens": {"Se": 73, "Te": 27}}, "nominal_atomic_percent": {"Ge": 27, "Si": 8, "Se": 47.45, "Te": 17.55}, "method": "One small cell of this glass, which a learned potential quenched from the melt. r²SCAN-D3 in the DFT code relaxed the atoms without spin, in a cell whose volume the potential had set, and HSE06 was run on the result. A gap lies between a cell's highest filled and lowest empty levels at Γ. The gap without tail states leaves about four orbitals per hundred atoms out of each band. The formation energy is from the elements' crystals, with no correction. The quench is many orders of magnitude faster than any real melt's, and the glass has no hydrogen or pores, so a deposited film may be denser or lighter. This composition may crystallise or unmix when it is really melted. In tests r²SCAN-D3 lowered the potential's resting cells by 20 to 75 meV/atom, so the potential's structures are approximate.", "check_against_measurements": "None of these values has been checked against measurements.", "atoms_in_the_cell": {"Ge": 22, "Se": 38, "Si": 7, "Te": 14}, "shows_crystalline_order": false, "formation_energy_ev_per_atom": -0.16, "r2scan_gap_ev": 0.682, "r2scan_gap_without_tail_states_ev": 1.307, "hse06_gap_ev": 1.052, "hse06_gap_without_tail_states_ev": 1.748, "relaxation": {"converged": true, "steps": 9, "energy_change_ev": -1.605, "largest_force_left_ev_per_angstrom": 0.044}, "structure_from_the_learned_potential": {"cubic_cell_side_angstrom": 13.725, "positions_angstrom": {"Ge": [[13.185, 9.718, 9.169], [9.278, 8.84, 1.609], [7.985, 6.777, 6.283], [2.821, 10.577, 0.529], [6.813, 3.479, 13.078], [6.583, 0.168, 11.591], [6.438, 12.228, 8.017], [3.398, 11.147, 6.383], [0.363, 3.732, 10.491], [8.336, 10.554, 5.392], [0.385, 6.355, 11.023], [2.808, 8.359, 12.894], [5.751, 8.727, 7.669], [3.571, 2.824, 1.992], [11.759, 6.601, 7.396], [2.239, 0.622, 3.999], [10.034, 2.309, 1.138], [3.947, 1.98, 7.498], [11.511, 1.426, 9.18], [5.309, 0.019, 0.078], [1.084, 11.938, 3.613], [7.742, 10.653, 12.838]], "Se": [[3.714, 9.76, 8.284], [3.241, 3.638, 9.414], [7.521, 10.117, 8.489], [10.931, 1.473, 3.182], [3.545, 12.372, 12.847], [0.342, 9.161, 6.977], [1.671, 12.7, 7.048], [7.073, 7.97, 1.848], [8.389, 5.719, 4.101], [3.842, 4.867, 3.227], [6.008, 9.174, 12.056], [7.542, 5.731, 12.535], [0.678, 7.222, 13.236], [12.065, 5.187, 4.814], [11.921, 11.553, 8.32], [5.523, 3.487, 6.322], [6.07, 8.305, 5.378], [11.013, 4.365, 0.519], [2.779, 6.114, 6.417], [10.17, 8.27, 5.985], [12.637, 11.925, 4.706], [7.668, 2.461, 1.359], [11.468, 3.711, 10.549], [7.563, 2.301, 11.124], [0.226, 0.965, 9.698], [10.983, 0.986, 13.122], [9.723, 9.368, 13.076], [8.385, 12.338, 11.308], [9.841, 4.962, 7.773], [11.131, 7.488, 2.268], [2.256, 7.305, 9.824], [1.375, 1.946, 2.148], [5.44, 12.251, 5.814], [0.496, 3.06, 12.839], [12.401, 2.345, 7.046], [2.023, 2.601, 5.848], [9.633, 12.632, 6.077], [4.175, 6.691, 0.336]], "Si": [[3.441, 5.741, 8.585], [6.259, 7.384, 13.502], [13.531, 11.371, 6.708], [11.962, 2.998, 12.689], [10.398, 6.711, 4.267], [3.604, 4.217, 5.407], [10.844, 3.708, 6.157]], "Te": [[6.986, 11.902, 1.288], [0.404, 11.351, 1.167], [4.211, 3.022, 13.177], [1.291, 10.727, 10.754], [11.858, 7.684, 10.148], [13.662, 12.992, 11.608], [2.368, 9.635, 4.411], [8.374, 0.232, 7.815], [4.374, 10.497, 2.633], [5.836, 6.464, 8.997], [4.813, 0.892, 3.202], [9.178, 2.425, 4.733], [9.578, 11.034, 2.968], [4.778, 13.237, 9.756]]}}, "structure_relaxed_by_dft": {"cubic_cell_side_angstrom": 13.725, "positions_angstrom": {"Ge": [[12.95, 9.803, 9.196], [9.315, 8.738, 1.602], [7.86, 6.786, 6.361], [2.988, 10.569, 0.542], [7.023, 3.551, 13.009], [6.59, 0.184, 11.615], [6.412, 12.149, 8.103], [3.349, 11.082, 6.571], [0.211, 3.573, 10.188], [8.102, 10.358, 5.398], [0.133, 6.217, 11.265], [2.928, 8.402, 12.429], [5.52, 8.537, 7.718], [3.846, 2.876, 2.139], [11.712, 6.669, 7.513], [2.528, 0.695, 3.928], [10.106, 2.433, 1.25], [4.148, 1.926, 7.507], [11.509, 1.351, 9.03], [5.33, 0.065, 0.118], [1.181, 12.169, 3.694], [7.885, 10.712, 12.907]], "Se": [[3.581, 9.672, 8.413], [3.315, 3.402, 9.423], [7.396, 9.967, 8.362], [10.754, 1.391, 3.272], [3.589, 12.496, 12.913], [0.198, 9.235, 7.029], [1.716, 12.683, 7.233], [7.085, 7.943, 1.751], [8.266, 5.799, 4.148], [3.82, 4.997, 3.221], [6.272, 9.205, 11.977], [7.702, 5.759, 12.398], [0.726, 7.539, 13.178], [12.026, 5.125, 4.709], [11.787, 11.707, 8.284], [5.586, 3.612, 6.278], [5.704, 8.043, 5.457], [11.196, 4.382, 0.471], [2.472, 5.805, 6.511], [10.228, 8.24, 5.949], [12.771, 12.205, 4.769], [7.741, 2.723, 1.406], [11.338, 3.533, 10.582], [7.555, 2.337, 11.025], [0.238, 0.981, 9.44], [10.983, 0.926, 13.369], [9.904, 9.487, 13.168], [8.43, 12.357, 11.303], [9.854, 4.949, 7.807], [11.142, 7.411, 2.288], [1.986, 7.038, 9.815], [1.686, 1.869, 2.023], [5.337, 12.21, 5.94], [0.527, 2.902, 12.581], [12.484, 2.41, 6.973], [2.12, 2.411, 5.7], [9.147, 12.584, 5.625], [4.236, 6.707, 0.074]], "Si": [[3.274, 5.541, 8.659], [6.342, 7.379, 13.388], [13.492, 11.467, 6.785], [12.0, 2.881, 12.675], [10.332, 6.63, 4.276], [3.646, 4.189, 5.361], [10.861, 3.75, 6.164]], "Te": [[7.27, 12.083, 1.411], [0.539, 11.487, 1.322], [4.453, 2.925, 13.292], [1.056, 10.855, 10.782], [11.441, 7.88, 10.022], [0.0, 13.228, 11.549], [2.455, 9.925, 4.37], [8.358, 0.03, 7.773], [4.652, 10.769, 2.688], [5.61, 6.403, 9.186], [5.083, 0.969, 3.407], [9.113, 2.395, 4.923], [9.531, 10.955, 2.953], [4.806, 13.15, 9.809]]}}, "run_times": ["a learned potential's quench at 0.5 K/ps in LAMMPS, 4 melts to a run, 4 runs (399 to 400 atoms): 8,101 to 8,248 s each on 4 vCPUs (AMD EPYC).", "a learned potential's quench of 6 small cells in LAMMPS (80 atoms): 302 s on 4 vCPUs (AMD EPYC).", "r²SCAN-D3 relaxation, 6 runs (78 to 81 atoms): 128 to 347 s each on 16 vCPUs (AMD EPYC).", "r²SCAN-D3 single point, 6 runs (78 to 81 atoms): 11 to 19 s each on 16 vCPUs (AMD EPYC).", "HSE06 single point, 6 runs (78 to 81 atoms): 29 to 79 s each on 16 vCPUs (AMD EPYC, Intel Xeon)."]}